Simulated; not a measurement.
{"material": "P-4m2 InGaSb₂(100) [zincblende (110)] on Fm-3m Rb₂O(100)", "family": "junctions of semiconductors and insulators", "design": {"substrate": "Rb2O", "film": "InGaSb2", "fit": 1}, "method": "One abrupt interface between two stoichiometric slabs in vacuum, at 0 K, with the film strained to the substrate. Indices are on the axes of each space group's standard setting. Each crystal was relaxed beforehand in r²SCAN+rVV10 in VASP. The learned potential PET-MAD ranked its faces and endings, and with D3 chose the arrangement, and but for magnetic metals and some other magnets set the film's thinning and inner displacements and each slab's far face, which DFT holds as they are. r²SCAN+rVV10 in our DFT code (PAW, 480 eV, dipole correction) relaxed up to 6 Å on each side of the interface, and the same atoms of each slab alone, for up to three pairs of endings. The values are those of the pair with the highest work of separation less the cost of its two cuts, which is the potential's less what the bare slabs gain in DFT. Band edges are those of the unstrained bulk crystals in HSE06, plus any spin–orbit shift from r²SCAN in VASP, lined up by the atoms' potentials in each slab's middle, and followed to the interface along any field there.", "check_against_measurements": {"summary": "The valence offsets were compared with published measurements on 103 pairs, whatever face was measured, and the conduction offsets on 40, many of them derived from measured gaps. They were 0.91 and 0.93 eV off (root mean square). Half of the valence offsets were within 0.38 eV, but 19 missed by over 1 eV, and the worst by 3.9 eV. Sorted afterwards, those with a face that is said to be made neutral by a partly filled plane, or with a warning of a field, did no better than predicting no change, and those with a gap of over 6 eV were about 1.2 eV off. The work and the dipole are unchecked. About a fifth of the library was added after this comparison: most of its magnets, ordered alloys and semimetals, every crystal of over 24 atoms, and those with Pr, Nd or a noble gas.", "properties": {"valence offset": {"bar": "missed, with a mean error in a change of 0.92 eV, against a bar of 0.35 and 1.76 for predicting no change", "least_change_taken_as_resolved": "0.95 eV"}, "conduction offset": {"bar": "missed, with a mean error in a change of 0.70 eV, against a bar of 0.35 and 1.42 for predicting no change", "least_change_taken_as_resolved": "0.95 eV"}}}, "known_limit": "Our DFT code often warns that a k-mesh, which is shifted off Γ, lacks the crystal's symmetry. For 107 bulk crystals with that warning, the HSE06 gaps were within 0.1 eV of VASP's. Its effect on the slabs is untested.", "warnings": ["Under this face, InGaSb₂'s ordered cell has planes with unlike shares of In and Ga, where a random alloy's are alike. So its bare levels and the values belong to this ordering and ending, and needn't be the alloy's.", "InGaSb₂ is a small ordered cell, which stands for a crystal whose mixed atoms are usually disordered. Its gap and band edges may differ from a random one's by a few tenths of an eV.", "Nothing tests how far the two crystals would react in time, or whether this interface could be grown. Other faces, endings or oxygen contents can give very different values."], "caution": "Some of these results are doubtful; see the notes after them.", "substrate": {"formula": "Rb2O", "space_group": "Fm-3m", "lattice_lengths_A": [6.706, 6.706, 6.706], "face": "(100)", "cells_in_the_ending": 1, "outer_planes_before_relaxing": "Rb, O at 1.7 Å (the cut goes through a plane of Rb₂, and leaves it partly filled, with Rb)", "on_the_relaxed_bare_face": "each element's outermost atom lies at a depth of 0.0 Å for Rb and 1.4 Å for O", "hse06_gap_eV": 2.75, "r2scan_rvv10_gap_without_spin_orbit_coupling_eV": 1.77, "spin_orbit_coupling_included": true, "bare_ionisation_energy_eV": 2.16, "bare_electron_affinity_eV": -0.59}, "film": {"formula": "InGaSb2", "space_group": "P-4m2", "lattice_lengths_A": [4.445, 4.445, 6.388], "face": "(100)", "cells_in_the_ending": 1, "outer_planes_before_relaxing": "GaSb, InSb at 2.2 Å", "on_the_relaxed_bare_face": "each element's outermost atom lies at a depth of 0.0 Å for Sb, 0.8 Å for Ga and 2.3 Å for In", "note": "The lattice lengths are the unstrained crystal's, and the bare levels the strained film's.", "hse06_gap_eV": 0.11, "r2scan_rvv10_gap_without_spin_orbit_coupling_eV": 0.06, "spin_orbit_coupling_included": true, "bare_ionisation_energy_eV": 4.68, "bare_electron_affinity_eV": 4.56}, "fit": "3 cells of InGaSb₂(100) on 4 of Rb₂O(100), with [001] along [001], in 89.9 Å² and 132 atoms; the film is strained by +5.0% and +0.6% in the plane and −2.0% along its normal", "values": {"valence_offset_eV": 0.21, "conduction_offset_eV": -2.42, "work_of_separation_J_per_m2": 0.32, "shortest_distance_across_A": 3.67, "interface_dipole_eV": 2.73, "alignment": "straddling (type I), with the lower conduction edge in InGaSb₂ and the higher valence edge in InGaSb₂"}, "standard_errors": {"work_of_separation_J_per_m2": 0.01, "valence_offset_eV": 0.2, "conduction_offset_eV": 0.2, "interface_dipole_eV": 0.22, "shortest_distance_across_A": 0.02}, "definitions": {"valence_offset_eV": "The film's valence edge less the substrate's.", "conduction_offset_eV": "The film's conduction edge less the substrate's.", "work_of_separation_J_per_m2": "The energy to part the interface into two relaxed slabs, with the film still strained.", "shortest_distance_across_A": "The shortest distance between an atom of the substrate and one of the film.", "interface_dipole_eV": "How far joining raises the film's levels against the substrate's, from where a common vacuum level puts them.", "standard_errors": "Rough allowances for tied endings, a field in a slab, charge in r²SCAN's bands or a semimetal's gap on the k-mesh. They aren't statistical, and leave out the method's own error."}, "search": ["the learned potential PET-MAD, with D3's dispersion, relaxed 32 placings of 2 pairs of endings, and has a work of separation of 0.45 J/m² for this one", "Rb₂O ends, before relaxing and in one cell of its face, in Rb, O at 1.7 Å (the cut goes through a plane of Rb₂, and leaves it partly filled, with Rb)", "InGaSb₂ ends, before relaxing and in one cell of its face, in GaSb, InSb at 2.2 Å", "InGaSb₂'s indices are on its ordered cell's axes, and its (100) is the (110) face of its parent zincblende"], "other_endings": ["in the same DFT with InGaSb₂ ending in InSb, GaSb at 2.2 Å, which ranks 0.01 J/m² behind: valence offset +0.14 eV, conduction offset −2.50 eV, dipole +2.53 eV and work of separation 0.31 J/m², with a bare ionisation energy of 4.55 eV for InGaSb₂ and Sb–Rb nearest across (its joined cell's furthest atom, of In, moved 0.77 Å; less sure, for charge in r²SCAN's own bands and states deep in a bare slab's gap)", "another pair of endings ties with the first, in this ranking or in the potential's alone, so its values could have come first"], "bonding": "shortest distance across 3.67 Å (Sb–Rb, the film's atom first); contacts within 1.17 times their covalent radii and 0.7 Å of both atoms' shortest: Sb–Rb 5.6 per nm² at 3.67–4.17 Å", "structure": {"cell_A": [[4.742, 4.742, 0.0], [-9.483, 9.483, 0.0], [0.0, 0.0, 56.0]], "symbols": "Rb O Rb Rb O Rb Rb O Rb Rb O Rb Rb O Rb Rb O Rb Rb O Rb Rb O Rb Rb O Rb Rb O Rb Rb O Rb Rb O Rb Rb O Rb Rb O Rb Rb O Rb Rb O Rb Rb O Rb Rb O Rb Rb O Rb Rb O Rb Rb O Rb Rb O Rb Rb O Rb Rb O Rb In Sb Ga Sb In Sb Ga Sb In Sb Ga Sb In Sb Ga Sb In Sb Ga Sb In Sb Ga Sb In Sb Ga Sb In Sb Ga Sb In Sb Ga Sb In Sb Ga Sb In Sb Ga Sb In Sb Ga Sb In Sb Ga Sb In Sb Ga Sb In Sb Ga Sb", "substrate_atoms": 72, "positions_from_the_learned_potential_A": [[-2.35, 4.76, 6.64], [-2.38, 7.13, 8.12], [-4.75, 7.12, 9.49], [-2.37, 4.75, 9.94], [-0.01, 9.49, 11.48], [-2.37, 4.74, 13.13], [-4.74, 7.11, 13.13], [-2.37, 7.11, 14.81], [-4.74, 7.11, 16.48], [-2.37, 4.74, 16.48], [-4.74, 4.74, 18.16], [-2.37, 4.74, 19.83], [-4.74, 7.11, 19.83], [-2.37, 7.1, 21.42], [-4.73, 7.04, 23.03], [-2.3, 4.69, 23.49], [0.05, 9.42, 24.69], [-4.92, 6.97, 26.37], [-2.35, 9.5, 6.64], [-7.12, 7.13, 8.12], [-4.75, 11.86, 9.49], [-2.37, 9.49, 9.94], [-4.75, 9.49, 11.48], [-2.37, 9.48, 13.13], [-4.74, 11.85, 13.13], [-7.11, 7.11, 14.81], [-4.74, 11.85, 16.48], [-2.37, 9.48, 16.48], [-4.74, 9.48, 18.16], [-2.37, 9.48, 19.83], [-4.74, 11.85, 19.83], [-2.37, 11.84, 21.42], [-4.73, 11.78, 23.05], [-2.4, 9.42, 23.57], [-4.81, 9.45, 24.79], [-5.06, 11.92, 26.35], [-7.1, 9.5, 6.64], [2.36, 2.38, 8.12], [-0.01, 2.37, 9.49], [-7.12, 9.49, 9.94], [4.74, 4.74, 11.48], [-7.11, 9.48, 13.13], [-0.0, 2.37, 13.13], [-7.11, 11.85, 14.81], [-0.0, 2.37, 16.48], [-7.11, 9.48, 16.48], [0.0, 0.0, 18.16], [-7.11, 9.48, 19.83], [0.0, 2.37, 19.83], [-7.1, 11.85, 21.4], [0.04, 2.33, 23.03], [-7.12, 9.4, 23.47], [-4.74, 14.21, 24.77], [0.21, 2.3, 26.34], [2.39, 4.76, 6.64], [-2.38, 2.38, 8.12], [-0.01, 7.12, 9.49], [2.37, 4.75, 9.94], [-0.01, 4.74, 11.48], [2.37, 4.74, 13.13], [-0.0, 7.11, 13.13], [-2.37, 2.37, 14.81], [-0.0, 7.11, 16.48], [2.37, 4.74, 16.48], [-0.0, 4.74, 18.16], [2.37, 4.74, 19.83], [0.0, 7.11, 19.83], [-2.38, 2.38, 21.41], [-0.0, 7.11, 23.03], [2.41, 4.73, 23.4], [0.1, 4.59, 24.75], [0.38, 6.91, 26.31], [-4.58, 10.54, 48.6], [-7.21, 11.07, 49.36], [-8.19, 10.09, 47.07], [-2.95, 12.17, 47.02], [-4.28, 10.85, 44.85], [-7.1, 11.18, 44.85], [-8.22, 10.07, 42.67], [-2.99, 12.14, 42.67], [-4.28, 10.85, 40.49], [-7.1, 11.18, 40.49], [-8.22, 10.07, 38.32], [-2.99, 12.14, 38.32], [-4.28, 10.85, 36.14], [-7.1, 11.18, 36.14], [-8.23, 10.05, 33.99], [-3.0, 12.12, 33.93], [-4.25, 10.88, 31.7], [-7.09, 11.19, 31.81], [-8.52, 9.75, 30.15], [-2.99, 12.05, 29.38], [1.74, 4.22, 48.6], [-0.89, 4.75, 49.36], [-1.87, 3.77, 47.07], [3.37, 5.85, 47.02], [2.05, 4.53, 44.85], [-0.78, 4.86, 44.85], [-1.9, 3.75, 42.67], [3.33, 5.82, 42.67], [2.05, 4.53, 40.49], [-0.78, 4.86, 40.49], [-1.9, 3.75, 38.32], [3.33, 5.82, 38.32], [2.05, 4.53, 36.14], [-0.78, 4.86, 36.14], [-1.9, 3.73, 33.99], [3.33, 5.8, 33.93], [2.07, 4.53, 31.71], [-0.75, 4.86, 31.82], [-2.2, 3.42, 30.17], [3.23, 5.69, 29.34], [-1.42, 7.38, 48.6], [-4.05, 7.91, 49.36], [-5.03, 6.93, 47.07], [0.21, 9.01, 47.02], [-1.11, 7.69, 44.85], [-3.94, 8.02, 44.85], [-5.06, 6.91, 42.67], [0.17, 8.98, 42.67], [-1.11, 7.69, 40.49], [-3.94, 8.02, 40.49], [-5.06, 6.91, 38.32], [0.17, 8.98, 38.32], [-1.11, 7.69, 36.14], [-3.94, 8.02, 36.14], [-5.07, 6.88, 34.01], [0.17, 8.95, 33.93], [-1.07, 7.7, 31.71], [-3.89, 8.06, 31.88], [-5.33, 6.6, 30.27], [0.11, 8.93, 29.39]], "relaxed_positions_A": [[-2.35, 4.76, 6.64], [-2.38, 7.13, 8.12], [-4.75, 7.12, 9.49], [-2.37, 4.75, 9.94], [-0.01, 9.49, 11.48], [-2.37, 4.74, 13.13], [-4.74, 7.11, 13.13], [-2.37, 7.11, 14.81], [-4.74, 7.11, 16.48], [-2.37, 4.74, 16.48], [-4.74, 4.74, 18.16], [-2.37, 4.74, 19.83], [-4.74, 7.11, 19.83], [-2.37, 7.1, 21.47], [-4.73, 7.05, 23.05], [-2.33, 4.69, 23.44], [0.04, 9.41, 24.71], [-4.85, 6.99, 26.38], [-2.35, 9.5, 6.64], [-7.12, 7.13, 8.12], [-4.75, 11.86, 9.49], [-2.37, 9.49, 9.94], [-4.75, 9.49, 11.48], [-2.37, 9.48, 13.13], [-4.74, 11.85, 13.13], [-7.11, 7.11, 14.81], [-4.74, 11.85, 16.48], [-2.37, 9.48, 16.48], [-4.74, 9.48, 18.16], [-2.37, 9.48, 19.83], [-4.74, 11.85, 19.83], [-2.37, 11.83, 21.47], [-4.74, 11.78, 23.04], [-2.38, 9.42, 23.51], [-4.79, 9.43, 24.75], [-5.01, 11.88, 26.31], [-7.1, 9.5, 6.64], [2.36, 2.38, 8.12], [-0.01, 2.37, 9.49], [-7.12, 9.49, 9.94], [4.74, 4.74, 11.48], [-7.11, 9.48, 13.13], [0.0, 2.37, 13.13], [-7.11, 11.85, 14.81], [0.0, 2.37, 16.48], [-7.11, 9.48, 16.48], [0.0, 0.0, 18.16], [-7.11, 9.48, 19.83], [0.0, 2.37, 19.83], [-7.1, 11.84, 21.45], [0.02, 2.32, 23.03], [-7.13, 9.4, 23.4], [-4.75, 14.19, 24.71], [0.17, 2.29, 26.31], [2.39, 4.76, 6.64], [-2.38, 2.38, 8.12], [-0.01, 7.12, 9.49], [2.37, 4.75, 9.94], [-0.01, 4.74, 11.48], [2.37, 4.74, 13.13], [0.0, 7.11, 13.13], [-2.37, 2.37, 14.81], [0.0, 7.11, 16.48], [2.37, 4.74, 16.48], [0.0, 4.74, 18.16], [2.37, 4.74, 19.83], [0.0, 7.11, 19.83], [-2.37, 2.36, 21.46], [-0.0, 7.09, 23.04], [2.39, 4.71, 23.35], [0.06, 4.62, 24.73], [0.29, 6.9, 26.32], [-4.54, 10.57, 48.62], [-7.18, 11.09, 49.37], [-8.15, 10.11, 47.08], [-2.91, 12.2, 47.04], [-4.24, 10.88, 44.86], [-7.07, 11.21, 44.86], [-8.19, 10.09, 42.68], [-2.95, 12.16, 42.68], [-4.24, 10.88, 40.51], [-7.07, 11.21, 40.51], [-8.19, 10.09, 38.33], [-2.95, 12.16, 38.33], [-4.24, 10.88, 36.15], [-7.07, 11.21, 36.15], [-8.2, 10.07, 33.99], [-2.98, 12.14, 33.92], [-4.24, 10.9, 31.68], [-7.08, 11.21, 31.81], [-8.58, 9.71, 30.23], [-2.99, 12.08, 29.37], [1.78, 4.24, 48.62], [-0.85, 4.77, 49.37], [-1.83, 3.79, 47.08], [3.41, 5.87, 47.04], [2.08, 4.56, 44.86], [-0.74, 4.89, 44.86], [-1.86, 3.77, 42.68], [3.37, 5.84, 42.68], [2.08, 4.56, 40.51], [-0.74, 4.89, 40.51], [-1.86, 3.77, 38.33], [3.37, 5.84, 38.33], [2.08, 4.56, 36.15], [-0.74, 4.89, 36.15], [-1.88, 3.75, 34.0], [3.35, 5.82, 33.93], [2.08, 4.56, 31.71], [-0.76, 4.87, 31.82], [-2.26, 3.37, 30.25], [3.22, 5.7, 29.34], [-1.38, 7.41, 48.62], [-4.01, 7.93, 49.37], [-4.99, 6.95, 47.08], [0.25, 9.03, 47.04], [-1.08, 7.72, 44.86], [-3.91, 8.05, 44.86], [-5.02, 6.93, 42.68], [0.21, 9.0, 42.68], [-1.08, 7.72, 40.51], [-3.91, 8.05, 40.51], [-5.02, 6.93, 38.33], [0.21, 9.0, 38.33], [-1.08, 7.72, 36.15], [-3.91, 8.05, 36.15], [-5.05, 6.91, 34.01], [0.19, 8.98, 33.93], [-1.05, 7.72, 31.7], [-3.88, 8.07, 31.86], [-5.38, 6.57, 30.33], [0.1, 8.94, 29.37]], "largest_force_eV_per_A": 0.051}, "notes_on_the_results": {"warnings": ["Alone, the slab of Rb₂O has states deep in its gap, as a face that isn't fully reconstructed does. Its bare levels, the dipole and the work may therefore be far from a real surface's, and so may the line-up where the crystals hardly bond.", "r²SCAN inverts InGaSb₂'s bands, at least with spin–orbit coupling, so its shifts are those of its p and s levels at Γ, which were told apart once beforehand. Its edges are less sure for that.", "In r²SCAN's narrower gaps the two crystals' bands overlap, so charge that passes between them may make the offsets too small."]}, "run_times": ["structure search with the learned potential PET-MAD and D3 (132 atoms): 228 s on 16 vCPUs (AMD EPYC).", "r²SCAN+rVV10 potentials and edges of a bulk crystal in our DFT code, 2 runs (3 to 4 atoms): 4 to 9 s each on 16 vCPUs (AMD EPYC, Intel Xeon).", "HSE06 band edges of a bulk crystal in our DFT code, 2 runs (3 to 4 atoms): 5 to 6 s each on 16 vCPUs (AMD EPYC).", "r²SCAN+rVV10 relaxation of a slab in our DFT code, 3 runs (72 to 132 atoms): 513 to 13,795 s each on 16 vCPUs (Intel Xeon).", "r²SCAN+rVV10 single point of a slab in our DFT code, 3 runs (72 to 132 atoms): 293 to 5,144 s each on 16 vCPUs (Intel Xeon).", "r²SCAN+rVV10 relaxation of a slab in our DFT code, 2 runs (60 atoms): 231 to 246 s each on 16 vCPUs (Intel Xeon).", "r²SCAN+rVV10 single point of a slab in our DFT code, 2 runs (60 atoms): 63 to 108 s each on 16 vCPUs (Intel Xeon)."]}